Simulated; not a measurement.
{"formula": "AlHf4S8", "space_group": "F-43m", "property": "Bader charges", "method": {"name": "r²SCAN, with Bader's analysis of the density", "program": "our DFT code", "known_error": "In our tests on over 100 crystals, our DFT code's and VASP's mean charges of an element differed by 0.01 e in the median, and by about 0.3 e at most, in perchlorates, where our DFT code's match a calculation with all the electrons."}, "notes": ["Sites are numbered by element in the order of the structure's list, and are given only where an element's atoms differ by 0.05 e or more.", "A Bader charge is not an oxidation state: in a salt it's usually smaller, and in an alloy it also counts how the atoms share the space.", "Our own script averages the atoms' charges, and gives any maximum of the density on a bond between two like atoms of a non-metal or metalloid to those atoms.", "Electrons between the atoms, as in an electride, count as an atom's unless the density has a maximum there.", "The values leave out spin–orbit coupling."], "values": {"mean_charges_e": {"Al": 2.32, "Hf": 2.03, "S": -1.3}, "charges_of_unlike_sites_e": {"S1": -1.42, "S2": -1.19}, "mean_basin_volumes_Å3": {"Al": 5.8, "Hf": 12.8, "S": 26.8}}, "structure": {"cell": {"a": 10.278}, "sites": [["Al", "4a", 0, 0, 0], ["Hf", "16e", 0.3865, 0.3865, 0.3865], ["S", "16e", 0.1284, 0.1284, 0.1284], ["S", "16e", 0.6286, 0.6286, 0.6286]], "relaxed_in": "r²SCAN", "starting_structure": "a guess, made by putting other elements into a structure that a learned potential had relaxed, and scaling its cell"}, "ground_state": {"method": "r²SCAN", "program": "our DFT code", "energy_above_hull_meV_per_atom": 34, "magnetic_order": "none"}, "run_times": {"this_property": ["Our DFT code, r²SCAN single point with Bader charges (13 atoms, 7×7×7 k-mesh): 28 s on 4 vCPUs (AMD EPYC)."]}}